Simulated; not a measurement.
{"formula": "Ti5NbBi2", "space_group": "P-4m2", "property": "plasma frequency and Fermi velocity", "method": {"name": "r²SCAN", "program": "The DFT code and BoltzTraP2 26.3.1", "known_error": "In our tests on 28 metals, its plasma frequencies missed the measured ones by 13% in the median and were mostly too high, most of all in the magnets Fe and FeSn, at 1.7 and 2.6 times the measured."}, "notes": ["BoltzTraP2 interpolated the bands from 322 irreducible k-points. The sums over the Fermi surface are at 300 K, without spin–orbit coupling. The plasma frequency is Drude's, unscreened. All electrons are taken to have one mean free path λ, which isn't calculated. Correlations that make electrons heavier are left out.", "These are the figures of the magnetic order that is given, and can change much with that order.", "The remaining notes are on the crystal's structure and ground state.", "r²SCAN can give a metal moments that are too large, or that the real one lacks, and can choose the wrong order."], "values": {"plasma_frequency_eV": 2.28, "rms_fermi_velocity_1e5_m_per_s": 2.7, "resistivity_times_mean_free_path_1e-16_ohm_m2": 27.4, "lowest_plasma_frequency_eV": 2.2, "highest_plasma_frequency_eV": 2.31, "resistivity_times_mean_free_path_along_best_axis_1e-16_ohm_m2": 27.3, "resistivity_times_mean_free_path_along_worst_axis_1e-16_ohm_m2": 27.4, "spin_polarisation_of_current_percent": 15}, "structure": {"cell": {"a": 5.321, "c": 5.318}, "sites": [["Ti", "1a", 0, 0, 0], ["Ti", "4k", 0.2473, 0.5, 0.2643], ["Nb", "1d", 0, 0, 0.5], ["Bi", "2g", 0, 0.5, 0.7628]], "relaxed_in": "r²SCAN", "starting_structure": "a guess, made by putting other elements into another crystal's structure, and relaxing or resizing it with learned potentials"}, "ground_state": {"method": "r²SCAN", "program": "dft", "energy_above_hull_meV_per_atom": 26, "magnetic_order": "ferromagnetic"}, "notes_on_the_results": {"notes": ["The plasma frequency is 2.31 eV in the ab plane and 2.20 along c, with a root mean square of 2.28.", "The resistivity times λ is 27.4 × 10⁻¹⁶ Ω m² in the ab plane and 27.3 along c, with a harmonic mean of 27.4.", "The mean plasma frequency is 1.72 eV for the majority spin and 1.49 eV for the minority spin, which add in squares. In these sums the two spins have 0.23 and 0.29 states per eV and atom, with root-mean-square velocities of 3.08 and 2.36 × 10⁵ m/s. With one relaxation time, the current's spin polarisation is 15%, in favour of the majority spin."]}, "run_times": {"this_property": ["r²SCAN single point with band energies, 5 runs (8 atoms, 600 k-points, spin-polarised): from 15 s (bands at 58 k-points) to 44 s (bands at 320 k-points) on 16 vCPUs (AMD EPYC), summing to 2.5 min.", "BoltzTraP2, band interpolation and Boltzmann transport, 3 runs (8 atoms): from 3 s (16 bands, 58 irreducible k-points) to 5 s (16 bands, 135 irreducible k-points) on 4 vCPUs (AMD EPYC), summing to 12 s.", "Together these used 40 vCPU-minutes."]}}